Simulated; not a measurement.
{"formula": "Lu3BiO3", "space_group": "C2/m", "property": "Seebeck coefficient against doping and temperature", "of": {"carriers": "electrons"}, "method": {"name": "Boltzmann equation at a constant relaxation time, on r²SCAN's bands with spin–orbit coupling", "program": "The DFT code and BoltzTraP2 26.3.1", "known_error": "In our tests on 18 doped crystals with gaps under 1 eV in r²SCAN, it missed 76 measured coefficients by 24 μV/K in the median, and nine in ten by under 100. Our checks add no k-points between the lines that a note describes, so a value can occasionally be off by several times what they show, above all where many bands cross near an edge, as in a supercell."}, "notes": ["The undoped values hang on the gap, and the coefficient above all on the assumption that electrons and holes have the same relaxation time.", "Each mass is that of one parabolic band with as many electrons and the same conductivity or Seebeck coefficient. Those are of the electrons alone, and count the undoped crystal's own among them.", "While one sign of carrier conducts, the coefficient depends on how the relaxation time changes with energy, and not on its length. The second set of values has scattering in proportion to the density of states, which in doped crystals missed measurements by more, nearly always falling short, and sometimes had the wrong sign.", "Doping only moves the Fermi level in the static crystal's bands, which is crude at 10²¹ per cm³. Phonon drag and polarons are left out, and whether the crystal can be so doped or so heated isn't calculated."], "caution": "Some of these results are doubtful; see the notes after them.", "structure": {"cell": {"a": 12.823, "b": 3.799, "c": 11.508, "beta": 118.26}, "sites": [["Lu", "4i", 0.1221, 0, 0.4412], ["Lu", "4i", 0.129, 0, 0.9038], ["Lu", "4i", 0.3454, 0, 0.7956], ["Bi", "4i", 0.3824, 0, 0.3198], ["O", "4i", 0.0618, 0, 0.1873], ["O", "4i", 0.3109, 0, 0.5927], ["O", "4i", 0.3372, 0, 0.9855]], "relaxed_in": "r²SCAN", "starting_structure": "a guess, made by putting other elements into another crystal's structure, and relaxing or resizing it with learned potentials"}, "values": {"net_doping_per_cm3": [1e+18, 1e+19, 1e+20, 1e+21], "seebeck_coefficient_microvolt_per_K": {"300 K": [292, -436, -305, -106], "600 K": [271, 258, -74, -143], "900 K": [216, 214, 169, -137]}, "seebeck_coefficient_with_scattering_by_density_of_states_microvolt_per_K": {"300 K": [523, -91, -321, -152], "600 K": [292, 301, 194, -193], "900 K": [229, 232, 238, -130]}, "seebeck_coefficient_by_axis_microvolt_per_K": {"best conducting": {"300 K": [452, -472, -278, -140], "600 K": [299, 297, 22, -168], "900 K": [235, 235, 212, -140]}, "second": {"300 K": [-440, -387, -344, -65], "600 K": [-127, -181, -280, -97], "900 K": [-104, -115, -192, -122]}, "third": {"300 K": [-112, -465, -285, -101], "600 K": [88, 42, -252, -143], "900 K": [18, 9, -94, -172]}}, "conductivity_over_relaxation_time_1e18_per_ohm_m_s": {"300 K": [0.048, 0.092, 0.87, 8.2], "600 K": [2.2, 1.9, 1.3, 8.0], "900 K": [7.6, 7.2, 5.1, 8.5]}, "conductivity_over_relaxation_time_by_axis_1e18_per_ohm_m_s": {"best conducting": {"300 K": [0.12, 0.14, 1.4, 13], "600 K": [6.1, 5.1, 2.6, 15], "900 K": [21, 20, 13, 17]}, "second": {"300 K": [0.023, 0.12, 1.0, 11], "600 K": [0.38, 0.4, 1.1, 7.9], "900 K": [1.1, 1.1, 1.4, 6.8]}, "third": {"300 K": [0.004, 0.017, 0.16, 1.4], "600 K": [0.12, 0.11, 0.17, 1.3], "900 K": [0.34, 0.33, 0.33, 1.4]}}, "undoped_seebeck_coefficient_microvolt_per_K": {"300 K": 449, "600 K": 272, "900 K": 216}, "undoped_seebeck_coefficient_with_scattering_by_density_of_states_microvolt_per_K": {"300 K": 496, "600 K": 291, "900 K": 229}, "undoped_seebeck_coefficient_by_axis_microvolt_per_K": {"best conducting": {"300 K": 506, "600 K": 299, "900 K": 235}, "second": {"300 K": -168, "600 K": -120, "900 K": -102}, "third": {"300 K": 226, "600 K": 92, "900 K": 18}}, "undoped_conductivity_over_relaxation_time_1e18_per_ohm_m_s": {"300 K": 0.077, "600 K": 2.2, "900 K": 7.6}, "undoped_conductivity_over_relaxation_time_by_axis_1e18_per_ohm_m_s": {"best conducting": {"300 K": 0.21, "600 K": 6.2, "900 K": 21}, "second": {"300 K": 0.018, "600 K": 0.38, "900 K": 1.1}, "third": {"300 K": 0.0045, "600 K": 0.12, "900 K": 0.34}}, "undoped_carriers_of_each_sign_per_cm3": {"300 K": 6.9e+17, "600 K": 2.1e+19, "900 K": 7.6e+19}, "fermi_level_above_the_conduction_band_bottom_eV": {"300 K": [-0.15, -0.1, -0.04, 0.05], "600 K": [-0.19, -0.18, -0.11, 0.04], "900 K": [-0.21, -0.21, -0.16, 0.02]}, "conductivity_mass_in_electron_masses": {"300 K": [3.2, 3.2, 3.3, 3.4], "600 K": [3.4, 3.4, 3.4, 3.5], "900 K": [3.5, 3.5, 3.5, 3.5]}, "seebeck_mass_in_electron_masses": {"300 K": [5.1, 5.0, 4.9, 3.9], "600 K": [3.5, 3.5, 3.5, 2.9], "900 K": [2.8, 2.8, 2.8, 2.4]}, "highest_power_factor_over_relaxation_time_1e10_W_per_m_K2_s": {"300 K": 12, "600 K": 17, "900 K": 16}, "doping_at_that_power_factor_per_cm3": {"300 K": 4e+20, "600 K": 8e+20, "900 K": 1e+21}, "seebeck_coefficient_at_that_power_factor_microvolt_per_K": {"300 K": -179, "600 K": -162, "900 K": -137}, "gap_of_these_bands_eV": 0.27}, "ground_state": {"method": "r²SCAN", "program": "dft", "energy_above_hull_meV_per_atom": 45, "magnetic_order": "none"}, "notes_on_the_results": {"notes": ["The undoped crystal's own electrons and holes change the coefficient by 10 μV/K or more up to 10¹⁹ per cm³ at 300 K, up to 10²⁰ at 600 K and up to 10²¹ at 900 K, and the second set's often at heavier doping and lower temperature too. Those values, of which some even have their sign reversed, hang on the gap, and on giving electrons and holes the same relaxation time. r²SCAN usually makes a gap too narrow. HSE06 gives these bands a gap of 0.48 eV.", "The bands have a gap of 0.27 eV, against a gap of 0.28 eV without spin–orbit coupling.", "Within 0.3 eV of their bottom, the conduction bands have minima at the zone-boundary point k = (0.5, 0.5, −0.5) (2 valleys) and at Γ (one valley, 0.29 eV higher). Here k is in the reciprocal axes of the conventional cell. Valleys with a barrier of under 15 meV between them count as one. Where two bands cross, the interpolation can make the crossing look like a valley.", "The sums count the calculated bands' states within 1.2 eV of the band edges, with BoltzTraP2's limit on the Fermi function's argument (fd._FD_XMAX) set to 60. For the second set, our script finds the mean squared velocity at each energy in bins of 0.005 meV, on up to eight randomly shifted k-meshes.", "BoltzTraP2 interpolated the bands from 1,958 k-points that symmetry leaves distinct, and misses further points near the edges by about 1 meV. The crystal's lattice planes lie up to 10.1 Å apart, so each k-point near a band edge was put on a line of 16 across the zone, at right angles to those planes. As a check, the sums were repeated with lines of half as many, and with a Fourier series that is smoother from one line to the next, and on a coarser mesh of the interpolated bands, each time with other random shifts. That changes the given tables of Seebeck coefficients and conductivities by 1% or less, with a coefficient's size taken as at least 86 μV/K and at most 500.", "The values without an axis are for grains of all orientations side by side. In so low a symmetry the axes are the conductivity's principal ones, which are found anew at each doping and temperature. It can conduct under 5% as well along the second and along the third as it does at best, so the coefficient there is of little use, and a few carriers of the other sign can set it.", "The highest power factor is sought among the dopings of 10¹⁷ to 10²¹ per cm³ that give the coefficient the carriers' own sign, and leave the Fermi level within 0.5 eV of the gap. At 900 K it is still rising at one of those limits.", "The remaining notes are on the crystal's structure and ground state.", "In r²SCAN, a gap as narrow as this crystal's is often half the real one, or less."]}, "run_times": {"this_property": ["r²SCAN+SOC single point with band energies, 7 runs (14 atoms, 108 k-points): from 34 s (bands at 51 k-points) to 79 s (bands at 127 k-points) on 16 vCPUs (AMD EPYC), summing to 7.2 min.", "r²SCAN+SOC single point with band energies, 7 runs (14 atoms, 108 k-points): from 79 s (bands at 179 k-points) to 5.7 min (bands at 178 k-points) on 16 vCPUs (Intel Xeon), summing to 26 min.", "BoltzTraP2, band interpolation and Boltzmann transport, 2 runs (14 atoms, 7 bands, 1,958 irreducible k-points): 2.0 to 2.1 min each on 16 vCPUs (AMD EPYC).", "BoltzTraP2, band interpolation and Boltzmann transport, 2 runs (14 atoms, 7 bands): 55 s (1,958 irreducible k-points) and 63 s (1,236 irreducible k-points) on 4 vCPUs (AMD EPYC).", "BoltzTraP2, band interpolation and search for valleys (14 atoms, 7 bands, 717 irreducible k-points): 23 s on 4 vCPUs (Intel Xeon).", "Together these used 10 vCPU-hours."]}}